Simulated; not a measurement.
{"series": "Paramagnetic pairs with C on a site of N in cubic BN, at the charge +1", "what_changes": "its partner (a small v is a vacancy)", "about": "These values are gathered from the members' own records, and the series may have further members that aren't given here. A pair of members is compared in the methods that have both. The methods disagree on it if two put it in opposite orders, each by more than any stated margin, and it's otherwise too close to tell if one is within that margin. Signs are counted likewise. A percentage is null where the mean size is within the margin. Agreement between methods doesn't show that they're right.", "quantities": [{"quantity": "the principal hyperfine coupling of ¹¹B, for the shell and along the axis where it's largest in HSE06, in MHz", "methods_and_checks": ["These are calculated by DFT in VASP, in HSE06, a dielectric-dependent PBE0, r²SCAN and PBEsol, all at HSE06's static structure, with no spin–orbit coupling. Even in the hybrids, a small isotropic part can be off by tens of per cent or more for that reason, as each record's tests on radicals show. Each cell has one k-point. For the same spin density a coupling goes as 1/S. Against measured couplings, HSE06's median error in size was 7% for nuclei other than transition-metal guests' own, which passed our check, and 39% for those, which missed it: d³ and d⁵ ions were too small, and the d⁷ and d⁸ ions of Co, Ni and Cu too large."], "members": [{"member": "C_B, S = 1/2", "HSE06": 27.9, "DD-PBE0": 27.3, "PBEsol": 19.3}, {"member": "C_N, S = 1/2", "HSE06": -12.0, "DD-PBE0": -11.2, "r²SCAN": -9.23, "PBEsol": -1.97}, {"member": "Mg_B, S = 1/2", "note": "its spin is spread widely", "HSE06": -18.5}, {"member": "O_N, S = 1/2", "HSE06": 53.0, "DD-PBE0": 52.2, "r²SCAN": 48.8, "PBEsol": 37.5}, {"member": "S_N, S = 1/2", "HSE06": 52.6, "DD-PBE0": 51.9, "r²SCAN": 49.1, "PBEsol": 38.5}, {"member": "Si_B, S = 1/2", "note": "its spin is spread widely", "HSE06": -15.5}, {"member": "v_N, S = 1/2", "HSE06": 51.2, "DD-PBE0": 51.4, "r²SCAN": 68.4, "PBEsol": 48.1}]}, {"quantity": "the principal hyperfine coupling of ¹⁴N, for the shell and along the axis where it's largest in HSE06, in MHz", "methods_and_checks": ["These are calculated by DFT in VASP, in HSE06, a dielectric-dependent PBE0, r²SCAN and PBEsol, all at HSE06's static structure, with no spin–orbit coupling. Even in the hybrids, a small isotropic part can be off by tens of per cent or more for that reason, as each record's tests on radicals show. Each cell has one k-point. For the same spin density a coupling goes as 1/S. Against measured couplings, HSE06's median error in size was 7% for nuclei other than transition-metal guests' own, which passed our check, and 39% for those, which missed it: d³ and d⁵ ions were too small, and the d⁷ and d⁸ ions of Co, Ni and Cu too large."], "members": [{"member": "C_B, S = 1/2", "HSE06": 12.6, "DD-PBE0": 12.4, "r²SCAN": 12.4, "PBEsol": 8.43}, {"member": "C_N, S = 1/2", "HSE06": 20.2, "DD-PBE0": 19.7, "r²SCAN": 18.3, "PBEsol": 12.8}, {"member": "Mg_B, S = 1/2", "note": "its spin is spread widely", "HSE06": 59.3}, {"member": "O_N, S = 1/2", "HSE06": 15.6, "DD-PBE0": 15.4, "r²SCAN": 16.5, "PBEsol": 11.6}, {"member": "S_N, S = 1/2", "HSE06": 16.0, "DD-PBE0": 15.7, "r²SCAN": 17.2, "PBEsol": 11.8}, {"member": "Si_B, S = 1/2", "note": "its spin is spread widely", "HSE06": 13.8}, {"member": "v_N, S = 1/2", "HSE06": 2.55, "DD-PBE0": 2.57, "r²SCAN": 3.02, "PBEsol": 2.96}]}]}